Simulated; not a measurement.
{"formula": "AgTe2F9", "space_group": "P-1", "property": "electric field gradients and quadrupole couplings", "method": {"name": "r²SCAN", "program": "dft", "known_error": "In our tests on 74 crystals, 83 quadrupole couplings of various elements lay typically 10% from the measured ones, and within 25% four times in five, though small ones can be far off."}, "notes": ["The gradients are for atoms at rest. Vzz is the tensor's principal value of largest size. A site's number counts its element's sites in the structure's order.", "Spin–orbit coupling is left out, which can move the gradients at and beside Te. In our tests it moved some heavy elements' by next to nothing, and Bi's in Bi₂Se₃ by over half.", "The remaining notes are on the crystal's structure and ground state.", "r²SCAN puts Cu's and Ag's filled d levels too high, so such a compound's gap is typically 1 to 2 eV too narrow, and can close.", "With spin–orbit coupling a gap in r²SCAN is usually too narrow, so it needn't be nearer the real one than the gap without."], "structure": {"cell": {"a": 4.638, "b": 9.09, "c": 9.272, "alpha": 110.75, "beta": 95.39, "gamma": 97.08}, "sites": [["Ag", "2i", 0.1264, 0.2481, 0.0476], ["Te", "2i", 0.1461, 0.424, 0.6968], ["Te", "2i", 0.3837, 0.9634, 0.6948], ["F", "2i", 0.0491, 0.4078, 0.3356], ["F", "2i", 0.1405, 0.5647, 0.1701], ["F", "2i", 0.1617, 0.9642, 0.8689], ["F", "2i", 0.2013, 0.7304, 0.4512], ["F", "2i", 0.2235, 0.2529, 0.7801], ["F", "2i", 0.2763, 0.0513, 0.4203], ["F", "2i", 0.3401, 0.8876, 0.1414], ["F", "2i", 0.3603, 0.5907, 0.8884], ["F", "2i", 0.478, 0.2049, 0.2636]], "relaxed_in": "r²SCAN", "starting_structure": "a guess, made by putting other elements into another crystal's structure, and relaxing or resizing it with learned potentials"}, "values": {"sites": {"Ag": {"Vzz_1e21_V_per_m2": 2.44, "asymmetry": 0.76, "Vzz_axis": "at 59° to its shortest bond (to F)"}, "Te1": {"Vzz_1e21_V_per_m2": -42.5, "asymmetry": 0.03}, "Te2": {"Vzz_1e21_V_per_m2": -40.8, "asymmetry": 0.32}, "F1": {"Vzz_1e21_V_per_m2": 12.7, "asymmetry": 0.22}, "F2": {"Vzz_1e21_V_per_m2": 18.0, "asymmetry": 0.07}, "F3": {"Vzz_1e21_V_per_m2": 11.7, "asymmetry": 0.49}, "F4": {"Vzz_1e21_V_per_m2": 13.4, "asymmetry": 0.11}, "F5": {"Vzz_1e21_V_per_m2": 12.4, "asymmetry": 0.32}, "F6": {"Vzz_1e21_V_per_m2": 12.5, "asymmetry": 0.05}, "F7": {"Vzz_1e21_V_per_m2": 18.0, "asymmetry": 0.07}, "F8": {"Vzz_1e21_V_per_m2": 13.5, "asymmetry": 0.12}, "F9": {"Vzz_1e21_V_per_m2": 17.9, "asymmetry": 0.2}}}, "ground_state": {"method": "r²SCAN", "program": "dft", "energy_above_hull_meV_per_atom": 0, "magnetic_order": "none"}, "notes_on_the_results": {"notes": ["By Löwdin's projections, Ag's d orbitals hold 9.97 electrons, and dxy + dx²−y² − (dxz + dyz)/2 − dz² is 0.00, with z along the axis of Vzz. These counts move charge from anions to cations, so they compare only between sites with like neighbours, and to about 0.03 electron. A positive imbalance makes Vzz more positive, but uneven p orbitals, which aren't counted, often outweigh it."]}, "run_times": {"this_property": ["r²SCAN single point with electric field gradients (24 atoms, 128 k-points): 16 s on 16 vCPUs (AMD EPYC).", "r²SCAN single point (24 atoms, 128 k-points): 26 s on 16 vCPUs (AMD EPYC).", "Together these used 11 vCPU-minutes."]}}